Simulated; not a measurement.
{"material": "Pm-3m RbCaF₃(110) on R3m BaTiO₃(11-20)", "family": "junctions of semiconductors and insulators", "design": {"substrate": "BaTiO3 R3m", "film": "RbCaF3", "fit": 1}, "method": "One abrupt interface between two stoichiometric slabs in vacuum, at 0 K, with the film strained to the substrate. Indices are on the axes of each space group's standard setting. Each crystal was relaxed beforehand in r²SCAN+rVV10 in VASP. The learned potential PET-MAD ranked its faces and endings, and with D3 chose the arrangement, and but for magnetic metals and some other magnets set the film's thinning and inner displacements and each slab's far face, which DFT holds as they are. r²SCAN+rVV10 in our DFT code (PAW, 480 eV, dipole correction) relaxed up to 6 Å on each side of the interface, and the same atoms of each slab alone, for up to three pairs of endings. The values are those of the pair with the highest work of separation less the cost of its two cuts, which is the potential's less what the bare slabs gain in DFT. Band edges are those of the unstrained bulk crystals in HSE06, plus any spin–orbit shift from r²SCAN in VASP, lined up by the atoms' potentials in each slab's middle, and followed to the interface along any field there.", "check_against_measurements": {"summary": "The valence offsets were compared with published measurements on 103 pairs, whatever face was measured, and the conduction offsets on 40, many of them derived from measured gaps. They were 0.91 and 0.93 eV off (root mean square). Half of the valence offsets were within 0.38 eV, but 19 missed by over 1 eV, and the worst by 3.9 eV. Sorted afterwards, those with a face that is said to be made neutral by a partly filled plane, or with a warning of a field, did no better than predicting no change, and those with a gap of over 6 eV were about 1.2 eV off. The work and the dipole are unchecked. About a fifth of the library was added after this comparison: most of its magnets, ordered alloys and semimetals, every crystal of over 24 atoms, and those with Pr, Nd or a noble gas.", "properties": {"valence offset": {"bar": "missed, with a mean error in a change of 0.92 eV, against a bar of 0.35 and 1.76 for predicting no change", "least_change_taken_as_resolved": "0.95 eV"}, "conduction offset": {"bar": "missed, with a mean error in a change of 0.70 eV, against a bar of 0.35 and 1.42 for predicting no change", "least_change_taken_as_resolved": "0.95 eV"}}}, "warnings": ["Nothing tests how far the two crystals would react in time, or whether this interface could be grown. Other faces, endings or oxygen contents can give very different values."], "caution": "Some of these results are doubtful; see the notes after them.", "substrate": {"formula": "BaTiO3", "space_group": "R3m", "lattice_lengths_A": [5.654, 5.654, 6.944], "face": "(11-20)", "cells_in_the_ending": 1, "outer_planes_before_relaxing": "O, BaTiO at 1.4 Å, O₂ at 2.8 Å (the cut goes through a plane of O₂, and leaves it partly filled, with O)", "on_the_relaxed_bare_face": "each element's outermost atom lies at a depth of 0.0 Å for O, 1.0 Å for Ba and 1.2 Å for Ti", "hse06_gap_eV": 3.67, "r2scan_rvv10_gap_without_spin_orbit_coupling_eV": 2.6, "spin_orbit_coupling_included": true, "bare_ionisation_energy_eV": 7.01, "bare_electron_affinity_eV": 3.35}, "film": {"formula": "RbCaF3", "space_group": "Pm-3m", "lattice_lengths_A": [4.438, 4.438, 4.438], "face": "(110)", "cells_in_the_ending": 1, "outer_planes_before_relaxing": "F, RbCaF at 1.6 Å (the cut goes through a plane of F₂, and leaves it partly filled, with F)", "on_the_relaxed_bare_face": "each element's outermost atom lies at a depth of 0.0 Å for F, 1.0 Å for Rb and 1.1 Å for Ca", "note": "The lattice lengths are the unstrained crystal's, and the bare levels the strained film's.", "hse06_gap_eV": 8.72, "r2scan_rvv10_gap_without_spin_orbit_coupling_eV": 7.38, "spin_orbit_coupling_included": true, "bare_ionisation_energy_eV": 9.39, "bare_electron_affinity_eV": 0.68}, "fit": "3 cells of RbCaF₃(110) on 4 of BaTiO₃(11-20), with [1-11] along [1-10-1], in 90.7 Å² and 230 atoms; the film is strained by +4.3% and +4.0% in the plane and −3.1% along its normal", "values": {"valence_offset_eV": -3.03, "conduction_offset_eV": 2.02, "work_of_separation_J_per_m2": 1.14, "shortest_distance_across_A": 2.02, "interface_dipole_eV": -0.65, "alignment": "straddling (type I), with the lower conduction edge in BaTiO₃ and the higher valence edge in BaTiO₃"}, "standard_errors": {}, "definitions": {"valence_offset_eV": "The film's valence edge less the substrate's.", "conduction_offset_eV": "The film's conduction edge less the substrate's.", "work_of_separation_J_per_m2": "The energy to part the interface into two relaxed slabs, with the film still strained.", "shortest_distance_across_A": "The shortest distance between an atom of the substrate and one of the film.", "interface_dipole_eV": "How far joining raises the film's levels against the substrate's, from where a common vacuum level puts them."}, "search": ["the learned potential PET-MAD, with D3's dispersion, relaxed 32 placings, and has a work of separation of 1.22 J/m² for this one", "BaTiO₃ ends, before relaxing and in one cell of its face, in O, BaTiO at 1.4 Å, O₂ at 2.8 Å (the cut goes through a plane of O₂, and leaves it partly filled, with O)", "RbCaF₃ ends, before relaxing and in one cell of its face, in F, RbCaF at 1.6 Å (the cut goes through a plane of F₂, and leaves it partly filled, with F)"], "other_endings": [], "bonding": "shortest distance across 2.02 Å (F–Ti, the film's atom first); contacts within 1.17 times their covalent radii and 0.7 Å of both atoms' shortest: F–Ti 3.3 per nm² at 2.02–2.17 Å, Ca–O 4.4 per nm² at 2.32–2.46 Å, F–Ba 5.5 per nm² at 2.49–2.82 Å, Rb–O 5.5 per nm² at 2.76–3.21 Å", "structure": {"cell_A": [[8.003, 0.0, 0.0], [0.031, 11.329, 0.0], [0.0, 0.0, 50.4]], "symbols": "O Ba Ti O O O Ba Ti O O O Ba Ti O O O Ba Ti O O O Ba Ti O O O Ba Ti O O O Ba Ti O O O Ba Ti O O O Ba Ti O O O Ba Ti O O O Ba Ti O O O Ba Ti O O O Ba Ti O O O Ba Ti O O O Ba Ti O O O Ba Ti O O O Ba Ti O O O Ba Ti O O O Ba Ti O O O Ba Ti O O O Ba Ti O O O Ba Ti O O O Ba Ti O O O Ba Ti O O O Ba Ti O O O Ba Ti O O O Ba Ti O O O Ba Ti O O F Rb Ca F F F Rb Ca F F F Rb Ca F F F Rb Ca F F F Rb Ca F F F Rb Ca F F F Rb Ca F F F Rb Ca F F F Rb Ca F F F Rb Ca F F F Rb Ca F F F Rb Ca F F F Rb Ca F F F Rb Ca F F F Rb Ca F F F Rb Ca F F F Rb Ca F F F Rb Ca F F", "substrate_atoms": 140, "positions_from_the_learned_potential_A": [[1.98, 4.23, 6.5], [4.0, 5.64, 7.54], [2.0, 3.03, 7.76], [3.96, 2.67, 7.68], [1.97, 4.16, 9.17], [1.96, 1.24, 9.02], [4.01, 2.82, 10.53], [2.06, 0.08, 10.48], [3.94, 5.61, 10.48], [1.96, 1.34, 11.9], [1.97, 4.17, 11.93], [4.01, 5.66, 13.33], [2.05, 2.89, 13.33], [3.94, 2.77, 13.33], [1.97, 4.17, 14.73], [1.96, 1.34, 14.76], [4.01, 2.83, 16.16], [2.04, 0.05, 16.16], [3.95, 5.6, 16.16], [1.96, 1.34, 17.55], [1.97, 4.17, 17.59], [4.01, 5.66, 18.98], [2.05, 2.89, 18.98], [3.94, 2.77, 18.98], [1.97, 4.16, 20.36], [1.96, 1.34, 20.4], [3.99, 2.85, 21.82], [2.04, 0.1, 21.8], [3.95, 5.61, 21.81], [1.99, 1.3, 23.19], [1.97, 4.17, 23.18], [4.04, 5.62, 24.76], [1.85, 3.01, 24.66], [3.97, 2.77, 24.7], [1.75, 4.3, 25.89], [1.99, 9.9, 6.5], [4.01, 11.31, 7.54], [2.02, 8.7, 7.76], [3.98, 8.33, 7.68], [1.99, 9.82, 9.17], [1.97, 6.91, 9.02], [4.02, 8.49, 10.53], [2.07, 5.74, 10.48], [3.96, 11.28, 10.48], [1.98, 7.0, 11.9], [1.98, 9.83, 11.93], [4.03, 11.33, 13.33], [2.06, 8.55, 13.33], [3.96, 8.44, 13.33], [1.98, 9.83, 14.73], [1.98, 7.0, 14.76], [4.02, 8.49, 16.16], [2.05, 5.72, 16.16], [3.96, 11.27, 16.16], [1.98, 7.0, 17.55], [1.98, 9.83, 17.59], [4.03, 11.33, 18.98], [2.06, 8.55, 18.98], [3.96, 8.44, 18.98], [1.98, 9.82, 20.36], [1.97, 7.01, 20.46], [4.03, 8.49, 21.8], [2.07, 5.73, 21.87], [3.98, 11.26, 21.81], [2.01, 6.95, 23.32], [2.02, 9.87, 23.21], [3.95, 0.1, 24.66], [2.0, 8.69, 24.56], [4.04, 8.34, 24.63], [2.28, 9.74, 25.98], [5.98, 4.23, 6.5], [8.0, 5.64, 7.54], [6.01, 3.03, 7.76], [7.96, 2.67, 7.68], [5.97, 4.16, 9.17], [5.96, 1.24, 9.02], [8.01, 2.82, 10.53], [6.06, 0.08, 10.48], [7.94, 5.61, 10.48], [5.96, 1.34, 11.9], [5.97, 4.17, 11.93], [8.02, 5.66, 13.33], [6.05, 2.89, 13.33], [7.94, 2.77, 13.33], [5.97, 4.17, 14.73], [5.96, 1.34, 14.76], [8.01, 2.83, 16.16], [6.04, 0.05, 16.16], [7.95, 5.6, 16.16], [5.96, 1.34, 17.55], [5.97, 4.17, 17.59], [8.02, 5.66, 18.98], [6.05, 2.89, 18.98], [7.94, 2.77, 18.98], [5.97, 4.15, 20.37], [5.97, 1.33, 20.42], [7.99, 2.84, 21.8], [6.03, 0.07, 21.82], [7.95, 5.61, 21.83], [5.95, 1.3, 23.22], [5.95, 4.2, 23.25], [7.89, 5.69, 24.62], [5.92, 2.94, 24.63], [7.99, 2.68, 24.51], [6.26, 3.97, 26.01], [5.99, 9.9, 6.5], [8.01, 11.31, 7.54], [6.02, 8.7, 7.76], [7.98, 8.33, 7.68], [5.99, 9.82, 9.17], [5.97, 6.91, 9.02], [8.02, 8.49, 10.53], [6.07, 5.74, 10.48], [7.96, 11.28, 10.48], [5.98, 7.0, 11.9], [5.99, 9.83, 11.93], [8.03, 11.33, 13.33], [6.06, 8.55, 13.33], [7.96, 8.44, 13.33], [5.99, 9.83, 14.73], [5.98, 7.0, 14.76], [8.02, 8.49, 16.16], [6.06, 5.72, 16.16], [7.97, 11.27, 16.16], [5.98, 7.0, 17.55], [5.99, 9.83, 17.59], [8.03, 11.33, 18.98], [6.06, 8.55, 18.98], [7.96, 8.44, 18.98], [5.99, 9.81, 20.37], [5.98, 7.0, 20.4], [8.01, 8.49, 21.81], [6.05, 5.75, 21.82], [7.97, 11.26, 21.83], [6.0, 7.0, 23.17], [6.01, 9.85, 23.26], [8.0, 11.33, 24.64], [5.92, 8.63, 24.68], [0.12, 8.43, 24.72], [5.89, 9.8, 26.02], [3.53, 10.27, 43.9], [3.15, 7.71, 42.86], [1.98, 0.02, 42.82], [0.48, 9.6, 42.82], [5.74, 8.7, 41.65], [3.03, 10.62, 41.07], [0.58, 9.54, 39.79], [4.59, 9.51, 39.88], [3.3, 7.6, 39.86], [3.28, 10.44, 38.33], [5.94, 8.56, 38.33], [3.27, 7.61, 36.81], [1.92, 0.06, 36.81], [0.61, 9.5, 36.81], [5.94, 8.56, 35.29], [3.28, 10.44, 35.29], [0.61, 9.5, 33.77], [4.61, 9.5, 33.77], [3.27, 7.61, 33.77], [3.28, 10.44, 32.25], [5.94, 8.56, 32.25], [3.31, 7.56, 30.85], [1.91, 0.07, 30.61], [0.56, 9.55, 30.7], [5.76, 8.53, 29.11], [3.42, 10.65, 28.99], [0.24, 9.39, 27.83], [4.2, 9.19, 27.46], [2.93, 7.54, 27.95], [6.04, 7.07, 25.95], [6.18, 2.72, 43.9], [5.8, 0.16, 42.86], [4.66, 3.8, 42.82], [3.12, 2.05, 42.82], [0.39, 1.15, 41.65], [5.68, 3.06, 41.07], [3.22, 1.98, 39.79], [7.24, 1.96, 39.88], [5.94, 0.04, 39.86], [5.93, 2.89, 38.33], [0.59, 1.0, 38.33], [5.92, 0.06, 36.81], [4.6, 3.84, 36.81], [3.26, 1.95, 36.81], [0.59, 1.0, 35.29], [5.93, 2.89, 35.29], [3.26, 1.95, 33.77], [7.26, 1.95, 33.77], [5.92, 0.06, 33.77], [5.93, 2.89, 32.25], [0.59, 1.0, 32.25], [5.83, 0.1, 30.77], [4.62, 3.81, 30.77], [3.28, 1.91, 30.76], [0.47, 0.92, 28.91], [5.92, 2.78, 29.11], [3.57, 2.37, 27.8], [7.51, 2.45, 27.43], [6.06, 1.32, 26.06], [1.75, 1.47, 26.05], [0.86, 6.5, 43.9], [0.47, 3.93, 42.86], [7.34, 7.57, 42.82], [5.8, 5.82, 42.82], [3.07, 4.92, 41.65], [0.36, 6.84, 41.07], [5.9, 5.76, 39.79], [1.91, 5.74, 39.88], [0.62, 3.82, 39.86], [0.6, 6.67, 38.33], [3.26, 4.78, 38.33], [0.59, 3.84, 36.81], [7.27, 7.61, 36.81], [5.93, 5.72, 36.81], [3.26, 4.78, 35.29], [0.6, 6.67, 35.29], [5.93, 5.72, 33.77], [1.93, 5.72, 33.77], [0.59, 3.84, 33.77], [0.6, 6.67, 32.25], [3.26, 4.78, 32.25], [0.69, 3.71, 31.01], [7.25, 7.65, 30.74], [5.89, 5.75, 30.91], [2.97, 4.71, 29.64], [0.46, 6.88, 29.02], [6.12, 5.7, 28.22], [1.97, 5.55, 27.93], [0.39, 4.11, 28.42], [3.93, 5.03, 27.18]], "relaxed_positions_A": [[1.98, 4.23, 6.5], [4.0, 5.64, 7.54], [2.0, 3.03, 7.76], [3.96, 2.67, 7.68], [1.97, 4.16, 9.17], [1.96, 1.24, 9.02], [4.01, 2.82, 10.53], [2.06, 0.08, 10.48], [3.94, 5.61, 10.48], [1.96, 1.34, 11.9], [1.97, 4.17, 11.93], [4.01, 5.66, 13.33], [2.05, 2.89, 13.33], [3.94, 2.77, 13.33], [1.97, 4.17, 14.73], [1.96, 1.34, 14.76], [4.01, 2.83, 16.16], [2.04, 0.05, 16.16], [3.95, 5.6, 16.16], [1.96, 1.34, 17.55], [1.97, 4.17, 17.59], [4.01, 5.66, 18.98], [2.05, 2.89, 18.98], [3.94, 2.77, 18.98], [1.97, 4.17, 20.37], [1.97, 1.34, 20.41], [3.99, 2.83, 21.82], [2.04, 0.09, 21.8], [3.95, 5.6, 21.81], [1.99, 1.29, 23.19], [1.96, 4.16, 23.19], [4.05, 5.61, 24.72], [1.86, 3.0, 24.66], [3.97, 2.76, 24.7], [1.75, 4.29, 25.9], [1.99, 9.9, 6.5], [4.01, 11.31, 7.54], [2.02, 8.7, 7.76], [3.98, 8.33, 7.68], [1.99, 9.82, 9.17], [1.97, 6.91, 9.02], [4.02, 8.49, 10.53], [2.07, 5.74, 10.48], [3.96, 11.28, 10.48], [1.98, 7.0, 11.9], [1.98, 9.83, 11.93], [4.03, 11.33, 13.33], [2.06, 8.55, 13.33], [3.96, 8.44, 13.33], [1.98, 9.83, 14.73], [1.98, 7.0, 14.76], [4.02, 8.49, 16.16], [2.05, 5.72, 16.16], [3.96, 11.27, 16.16], [1.98, 7.0, 17.55], [1.98, 9.83, 17.59], [4.03, 11.33, 18.98], [2.06, 8.55, 18.98], [3.96, 8.44, 18.98], [1.98, 9.82, 20.37], [1.97, 7.01, 20.46], [4.03, 8.48, 21.8], [2.07, 5.72, 21.85], [3.98, 11.26, 21.81], [2.01, 6.94, 23.32], [2.02, 9.87, 23.21], [3.95, 0.07, 24.65], [2.0, 8.66, 24.55], [4.05, 8.32, 24.62], [2.29, 9.7, 25.99], [5.98, 4.23, 6.5], [8.0, 5.64, 7.54], [6.01, 3.03, 7.76], [7.96, 2.67, 7.68], [5.97, 4.16, 9.17], [5.96, 1.24, 9.02], [8.01, 2.82, 10.53], [6.06, 0.08, 10.48], [7.94, 5.61, 10.48], [5.96, 1.34, 11.9], [5.97, 4.17, 11.93], [8.02, 5.66, 13.33], [6.05, 2.89, 13.33], [7.94, 2.77, 13.33], [5.97, 4.17, 14.73], [5.96, 1.34, 14.76], [8.01, 2.83, 16.16], [6.04, 0.05, 16.16], [7.95, 5.6, 16.16], [5.96, 1.34, 17.55], [5.97, 4.17, 17.59], [8.02, 5.66, 18.98], [6.05, 2.89, 18.98], [7.94, 2.77, 18.98], [5.97, 4.15, 20.37], [5.97, 1.33, 20.43], [7.99, 2.83, 21.8], [6.03, 0.06, 21.81], [7.95, 5.6, 21.83], [5.95, 1.29, 23.22], [5.95, 4.19, 23.26], [7.9, 5.66, 24.6], [5.93, 2.92, 24.63], [7.99, 2.67, 24.53], [6.24, 3.95, 26.02], [5.99, 9.9, 6.5], [8.01, 11.31, 7.54], [6.02, 8.7, 7.76], [7.98, 8.33, 7.68], [5.99, 9.82, 9.17], [5.97, 6.91, 9.02], [8.02, 8.49, 10.53], [6.07, 5.74, 10.48], [7.96, 11.28, 10.48], [5.98, 7.0, 11.9], [5.99, 9.83, 11.93], [8.03, 11.33, 13.33], [6.06, 8.55, 13.33], [7.96, 8.44, 13.33], [5.99, 9.83, 14.73], [5.98, 7.0, 14.76], [8.02, 8.49, 16.16], [6.06, 5.72, 16.16], [7.97, 11.27, 16.16], [5.98, 7.0, 17.55], [5.99, 9.83, 17.59], [8.03, 11.33, 18.98], [6.06, 8.55, 18.98], [7.96, 8.44, 18.98], [5.99, 9.82, 20.38], [5.98, 7.0, 20.4], [8.01, 8.48, 21.81], [6.05, 5.74, 21.8], [7.97, 11.26, 21.83], [6.01, 6.98, 23.17], [6.01, 9.84, 23.26], [8.0, 11.31, 24.63], [5.93, 8.62, 24.68], [0.12, 8.43, 24.72], [5.88, 9.79, 26.02], [3.53, 10.28, 43.88], [3.15, 7.71, 42.85], [1.98, 0.02, 42.81], [0.47, 9.6, 42.8], [5.74, 8.7, 41.64], [3.03, 10.62, 41.06], [0.57, 9.54, 39.77], [4.59, 9.52, 39.86], [3.29, 7.6, 39.84], [3.28, 10.45, 38.32], [5.94, 8.56, 38.32], [3.27, 7.61, 36.79], [1.91, 0.06, 36.79], [0.61, 9.5, 36.79], [5.94, 8.56, 35.27], [3.28, 10.45, 35.27], [0.61, 9.5, 33.75], [4.61, 9.5, 33.75], [3.27, 7.61, 33.75], [3.28, 10.45, 32.23], [5.94, 8.56, 32.23], [3.29, 7.53, 30.83], [1.91, 0.07, 30.57], [0.56, 9.55, 30.71], [5.75, 8.52, 29.12], [3.44, 10.65, 29.0], [0.24, 9.35, 27.8], [4.18, 9.17, 27.46], [2.87, 7.58, 28.05], [6.05, 7.05, 25.95], [6.18, 2.72, 43.88], [5.8, 0.16, 42.85], [4.66, 3.8, 42.81], [3.12, 2.05, 42.8], [0.38, 1.15, 41.64], [5.68, 3.07, 41.06], [3.22, 1.98, 39.77], [7.24, 1.96, 39.86], [5.94, 0.05, 39.84], [5.92, 2.89, 38.32], [0.58, 1.01, 38.32], [5.92, 0.06, 36.79], [4.59, 3.84, 36.79], [3.25, 1.95, 36.79], [0.58, 1.01, 35.27], [5.92, 2.89, 35.27], [3.25, 1.95, 33.75], [7.25, 1.95, 33.75], [5.92, 0.06, 33.75], [5.92, 2.89, 32.23], [0.58, 1.01, 32.23], [5.85, 0.11, 30.69], [4.61, 3.8, 30.75], [3.28, 1.91, 30.77], [0.45, 0.92, 28.94], [5.93, 2.8, 29.11], [3.64, 2.43, 27.7], [7.54, 2.45, 27.41], [6.05, 1.3, 26.07], [1.75, 1.45, 26.06], [0.85, 6.5, 43.88], [0.47, 3.93, 42.85], [7.33, 7.57, 42.81], [5.8, 5.83, 42.8], [3.06, 4.92, 41.64], [0.35, 6.84, 41.06], [5.9, 5.76, 39.77], [1.91, 5.74, 39.86], [0.61, 3.82, 39.84], [0.6, 6.67, 38.32], [3.26, 4.78, 38.32], [0.59, 3.84, 36.79], [7.27, 7.61, 36.79], [5.93, 5.73, 36.79], [3.26, 4.78, 35.27], [0.6, 6.67, 35.27], [5.93, 5.73, 33.75], [1.93, 5.73, 33.75], [0.59, 3.84, 33.75], [0.6, 6.67, 32.23], [3.26, 4.78, 32.23], [0.68, 3.71, 30.99], [7.23, 7.65, 30.73], [5.88, 5.75, 30.92], [2.97, 4.69, 29.61], [0.45, 6.87, 29.05], [6.13, 5.69, 28.22], [1.96, 5.57, 27.92], [0.4, 4.11, 28.42], [3.93, 5.14, 27.16]], "largest_force_eV_per_A": 0.024}, "notes_on_the_results": {"warnings": ["BaTiO₃'s bare levels, and so the dipole, are those of its partly filled plane, and may be far from a real surface's. So may the line-up, where the crystals hardly bond.", "In the slab of RbCaF₃, the elements' potentials have shifted from the bulk's by amounts that differ by 0.36 eV, and their mean places its edges.", "RbCaF₃'s bare levels, and so the dipole, are those of its partly filled plane, and may be far from a real surface's. So may the line-up, where the crystals hardly bond.", "The joined cell has rearranged, moving an atom of F in RbCaF₃ by 2.0 Å, and another search could end elsewhere.", "The crystals have begun to react or mix, and the values include that. These atoms have lost at least half of their shortest bonds to their own crystal, and are bonded to the other: 2 F of RbCaF₃ (from Ca to Ti)."]}, "run_times": ["structure search with the learned potential PET-MAD and D3 (230 atoms): 601 s on 16 vCPUs (AMD EPYC).", "r²SCAN+rVV10 potentials and edges of a bulk crystal in our DFT code, 2 runs (5 atoms): 3 to 8 s each on 16 vCPUs (AMD EPYC, Intel Xeon).", "HSE06 band edges of a bulk crystal in our DFT code, 2 runs (5 atoms): 6 to 7 s each on 16 vCPUs (AMD EPYC, Intel Xeon).", "r²SCAN+rVV10 relaxation of a slab in our DFT code, 3 runs (90 to 230 atoms): 50 to 711 s each on 16 vCPUs (AMD EPYC, Intel Xeon).", "r²SCAN+rVV10 single point of a slab in our DFT code, 3 runs (90 to 230 atoms): 226 to 595 s each on 16 vCPUs (Intel Xeon)."]}